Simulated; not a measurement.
{"material": "P6₃/mmc Ru(0001) on Pnma Sb₂Se₃(100)", "family": "metals on semiconductors and insulators", "design": {"substrate": "Sb2Se3", "film": "Ru", "fit": 1}, "method": "One abrupt interface between two stoichiometric slabs in vacuum, at 0 K, with the film strained to the substrate. Indices are on the axes of each space group's standard setting. Each crystal was relaxed beforehand in r²SCAN+rVV10 in VASP. The learned potential PET-MAD ranked its faces and endings, and with D3 chose the arrangement, and but for magnetic metals and some other magnets set the film's thinning and inner displacements and each slab's far face, which DFT holds as they are. r²SCAN+rVV10 in our DFT code (PAW, 480 eV, dipole correction) relaxed up to 6 Å on each side of the interface, and the same atoms of each slab alone, for up to three pairs of endings. The values are those of the pair with the highest work of separation less the cost of its two cuts, which is the potential's less what the bare slabs gain in DFT. Band edges are those of the unstrained bulk crystals in HSE06, plus any spin–orbit shift from r²SCAN in VASP, lined up by the atoms' potentials in each slab's middle, and followed to the interface along any field there.", "check_against_measurements": {"summary": "The barriers were compared with published measurements on 249 pairs, whatever face was measured and with a pair's two barriers related by its measured gap, and were 0.45 eV off for electrons and 0.53 for holes (root mean square), with the largest misses on wide gaps. Their differences between two substrates under one metal beat predicting none, though for electrons only narrowly without the gaps of over 5 eV, but those between two metals on one substrate didn't: they were 0.44 eV off against 0.38, though 70% of those measured at 0.2 eV or more had the right sign. The works were compared with those of 62 pairs, mostly from liquid drops on ceramics or glass and then raised by 28% (the median by which the solid metals' calculated surface energies exceed their liquids' measured surface tensions), and were 0.76 J/m² too high on average, most of all on nitrides, SiC and diamond, and their differences were worse than predicting none (1.04 against 0.54 J/m²). The dipole is unchecked. Where two metals' barriers were calculated to differ by 0.65 eV or more, the measured difference was typically a third of that, so a ranking of metals is the calculation's, and may not hold in real contacts. The 25 electron barriers that were calculated at 0.6 eV or less, with 1.5 eV or more for holes, were 0.5 eV too low on average. About a fifth of the library was added after this comparison: most of its magnets, ordered alloys and semimetals, every crystal of over 24 atoms, and those with Pr, Nd or a noble gas. Eleven electron barriers with those metals, seven of them Cr's, were then 0.77 eV off, or 0.43 without Cr on BN, which was 2.2 eV too low. Three more were stopped unfinished.", "properties": {"electron barrier": {"bar": "missed, with an error in a change of substrate of 0.63 eV, against a bar of 0.40 and 1.31 for predicting no change", "least_change_taken_as_resolved": "0.65 eV"}, "hole barrier": {"bar": "missed, with an error in a change of substrate of 0.80 eV, against a bar of 0.40 and 1.71 for predicting no change", "least_change_taken_as_resolved": "0.8 eV"}}, "failed": {"a barrier's change between two metals on one substrate": "an error of 0.44 eV, against a bar of 0.40 and 0.38 for predicting no change", "work of separation": "an error in a change of 1.04 J/m², against a bar of 0.45 and 0.54 for predicting no change"}}, "known_limit": "Against measurements of liquid metals on crystals with a gap, this method's works of separation did worse than predicting no change. They are those of ideal, clean faces, and can be many times the measured ones, above all on diamond, SiC and nitrides.", "warnings": ["Nothing tests how far the two crystals would react in time, or whether this interface could be grown. Other faces, endings or oxygen contents can give very different values."], "caution": "Some of these results are doubtful; see the notes after them.", "substrate": {"formula": "Sb2Se3", "space_group": "Pnma", "lattice_lengths_A": [11.993, 3.991, 11.636], "face": "(100)", "cells_in_the_ending": 1, "outer_planes_before_relaxing": "Se, SbSe at 0.9 Å, SbSe at 2.0 Å, SbSe at 3.0 Å", "on_the_relaxed_bare_face": "each element's outermost atom lies at a depth of 0.0 Å for Se and 0.9 Å for Sb", "hse06_gap_eV": 1.34, "r2scan_rvv10_gap_without_spin_orbit_coupling_eV": 1.12, "spin_orbit_coupling_included": true, "bare_ionisation_energy_eV": 5.47, "bare_electron_affinity_eV": 4.13}, "film": {"formula": "Ru", "space_group": "P6_3/mmc", "lattice_lengths_A": [2.699, 2.699, 4.267], "face": "(0001)", "cells_in_the_ending": 1, "outer_planes_before_relaxing": "Ru, Ru at 2.1 Å", "note": "The lattice lengths are the unstrained crystal's, and the bare levels the strained film's.", "bare_work_function_eV": 5.16}, "fit": "15 cells of Ru(0001) on 2 of Sb₂Se₃(100), with [11-20] along [010], in 92.9 Å² and 170 atoms; the film is strained by −0.4% and −1.4% in the plane and +0.6% along its normal", "values": {"electron_barrier_eV": 0.91, "hole_barrier_eV": 0.44, "work_of_separation_J_per_m2": 2.21, "shortest_distance_across_A": 2.38, "interface_dipole_eV": 0.12}, "standard_errors": {}, "definitions": {"electron_barrier_eV": "The substrate's conduction edge less the Fermi level.", "hole_barrier_eV": "The Fermi level less the substrate's valence edge.", "work_of_separation_J_per_m2": "The energy to part the interface into two relaxed slabs, with the film still strained.", "shortest_distance_across_A": "The shortest distance between an atom of the substrate and one of the film.", "interface_dipole_eV": "How far joining raises the film's levels against the substrate's, from where a common vacuum level puts them."}, "search": ["the learned potential PET-MAD, with D3's dispersion, relaxed 32 placings, and has a work of separation of 2.21 J/m² for this one", "Sb₂Se₃ ends, before relaxing and in one cell of its face, in Se, SbSe at 0.9 Å, SbSe at 2.0 Å, SbSe at 3.0 Å", "Ru ends, before relaxing and in one cell of its face, in Ru, Ru at 2.1 Å"], "other_endings": [], "bonding": "shortest distance across 2.38 Å (Ru–Se, the film's atom first); contacts within 1.17 times their covalent radii and 0.7 Å of both atoms' shortest: Ru–Se 12.9 per nm² at 2.38–2.68 Å, Ru–Sb 10.8 per nm² at 2.62–2.92 Å", "structure": {"cell_A": [[-7.983, 0.0, 0.0], [-3.991, -11.636, 0.0], [0.0, 0.0, 50.4]], "symbols": "Se Sb Se Se Sb Sb Se Se Sb Se Se Sb Se Se Sb Sb Se Se Sb Se Se Sb Se Se Sb Sb Se Se Sb Se Se Sb Se Se Sb Sb Se Se Sb Se Se Sb Se Se Sb Sb Se Se Sb Se Se Sb Se Se Sb Sb Se Se Sb Se Se Sb Se Se Sb Sb Se Se Sb Se Se Sb Se Se Sb Sb Se Se Sb Se Ru Ru Ru Ru Ru Ru Ru Ru Ru Ru Ru Ru Ru Ru Ru Ru Ru Ru Ru Ru Ru Ru Ru Ru Ru Ru Ru Ru Ru Ru Ru Ru Ru Ru Ru Ru Ru Ru Ru Ru Ru Ru Ru Ru Ru Ru Ru Ru Ru Ru Ru Ru Ru Ru Ru Ru Ru Ru Ru Ru Ru Ru Ru Ru Ru Ru Ru Ru Ru Ru Ru Ru Ru Ru Ru Ru Ru Ru Ru Ru Ru Ru Ru Ru Ru Ru Ru Ru Ru Ru", "substrate_atoms": 80, "positions_from_the_learned_potential_A": [[-6.99, -9.42, 7.34], [-5.0, -11.11, 8.22], [-5.0, -6.36, 8.16], [-6.99, -1.55, 9.34], [-6.99, -7.59, 9.4], [-4.99, -3.76, 10.32], [-4.99, -10.14, 10.59], [-6.99, -5.22, 11.42], [-6.99, -0.42, 11.67], [-4.99, -2.25, 12.49], [-6.99, -8.07, 13.45], [-4.99, -6.26, 14.23], [-4.99, -11.0, 14.44], [-6.99, -4.33, 15.33], [-6.99, -9.64, 15.61], [-4.99, -2.0, 16.33], [-4.99, -7.3, 16.61], [-6.99, -0.63, 17.5], [-6.99, -5.38, 17.71], [-4.99, -3.57, 18.49], [-6.99, -9.39, 19.44], [-4.99, -11.2, 20.22], [-4.99, -6.45, 20.44], [-6.99, -1.49, 21.32], [-6.99, -7.81, 21.61], [-4.99, -3.82, 22.32], [-4.99, -10.15, 22.6], [-6.99, -5.18, 23.49], [-6.99, -0.44, 23.71], [-4.99, -2.25, 24.49], [-7.04, -7.83, 25.49], [-5.1, -5.39, 26.59], [-5.14, -11.07, 26.39], [-7.07, -4.27, 27.83], [-7.13, -9.69, 27.36], [-3.36, -0.26, 30.11], [-5.03, -7.32, 28.35], [-9.94, -9.97, 30.58], [-7.09, -5.76, 30.29], [-4.84, -2.64, 30.5], [-10.98, -9.42, 7.34], [-8.99, -11.11, 8.22], [-8.99, -6.36, 8.16], [-2.99, -1.55, 9.34], [-3.0, -7.59, 9.4], [-8.99, -3.76, 10.32], [-8.98, -10.14, 10.59], [-3.0, -5.22, 11.42], [-3.0, -0.42, 11.67], [-1.0, -2.25, 12.49], [-2.99, -8.07, 13.45], [-8.98, -6.26, 14.23], [-8.98, -11.0, 14.44], [-2.99, -4.33, 15.33], [-10.98, -9.64, 15.61], [-1.0, -2.0, 16.33], [-8.98, -7.3, 16.61], [-2.99, -0.63, 17.5], [-2.99, -5.38, 17.71], [-8.98, -3.57, 18.49], [-10.98, -9.39, 19.44], [-8.98, -11.2, 20.22], [-8.98, -6.45, 20.44], [-2.99, -1.49, 21.32], [-2.99, -7.81, 21.61], [-8.98, -3.82, 22.32], [-8.98, -10.15, 22.6], [-2.99, -5.18, 23.49], [-2.99, -0.44, 23.71], [-1.0, -2.25, 24.49], [-3.0, -7.94, 25.28], [-9.07, -6.28, 26.25], [-9.1, -11.22, 26.58], [-3.07, -4.32, 28.05], [-11.08, -9.54, 27.3], [-0.24, -0.35, 30.2], [-9.12, -7.53, 28.58], [-5.89, -9.13, 30.54], [-3.15, -6.18, 29.85], [-8.79, -3.26, 30.55], [-7.25, -0.9, 43.06], [-5.92, -1.68, 40.99], [-7.25, -0.9, 38.84], [-5.92, -1.67, 36.7], [-7.27, -0.89, 34.57], [-5.93, -1.7, 32.48], [-4.59, -10.2, 43.06], [-11.24, -10.99, 40.99], [-4.59, -10.21, 38.84], [-11.24, -10.98, 36.7], [-4.59, -10.22, 34.54], [-11.22, -10.98, 32.45], [-5.92, -7.88, 43.06], [-4.59, -8.66, 40.99], [-5.92, -7.88, 38.84], [-4.59, -8.67, 36.71], [-5.91, -7.89, 34.57], [-4.58, -8.63, 32.52], [-7.25, -5.55, 43.06], [-5.92, -6.33, 40.99], [-7.25, -5.55, 38.84], [-5.92, -6.33, 36.71], [-7.24, -5.54, 34.54], [-5.87, -6.35, 32.52], [-8.58, -3.22, 43.06], [-7.25, -4.0, 40.99], [-8.58, -3.23, 38.84], [-7.24, -4.0, 36.7], [-8.58, -3.24, 34.58], [-7.25, -4.0, 32.36], [-4.59, -0.9, 43.06], [-3.26, -1.68, 40.99], [-4.59, -0.9, 38.84], [-3.26, -1.67, 36.7], [-4.58, -0.88, 34.5], [-3.3, -1.7, 32.42], [-9.91, -10.2, 43.06], [-8.58, -10.99, 40.99], [-9.91, -10.21, 38.84], [-8.57, -10.99, 36.69], [-9.9, -10.2, 34.59], [-8.57, -10.98, 32.35], [-3.25, -7.88, 43.06], [-9.91, -8.66, 40.99], [-3.26, -7.88, 38.84], [-9.91, -8.66, 36.72], [-3.24, -7.86, 34.6], [-9.9, -8.61, 32.54], [-4.59, -5.55, 43.06], [-3.26, -6.33, 40.99], [-4.59, -5.55, 38.84], [-3.26, -6.33, 36.73], [-4.57, -5.56, 34.59], [-3.25, -6.34, 32.45], [-5.92, -3.22, 43.06], [-4.59, -4.0, 40.99], [-5.92, -3.23, 38.84], [-4.59, -4.0, 36.71], [-5.93, -3.23, 34.54], [-4.58, -4.01, 32.51], [-1.92, -0.9, 43.06], [-0.59, -1.68, 40.99], [-1.93, -0.9, 38.84], [-0.61, -1.68, 36.7], [-1.93, -0.88, 34.52], [-0.6, -1.69, 32.46], [-7.25, -10.2, 43.06], [-5.92, -10.99, 40.99], [-7.25, -10.21, 38.84], [-5.92, -10.99, 36.69], [-7.24, -10.23, 34.51], [-5.88, -10.98, 32.19], [-8.58, -7.88, 43.06], [-7.25, -8.66, 40.99], [-8.58, -7.88, 38.84], [-7.25, -8.67, 36.71], [-8.58, -7.86, 34.6], [-7.24, -8.62, 32.5], [-1.92, -5.55, 43.06], [-8.58, -6.33, 40.99], [-1.93, -5.55, 38.84], [-8.57, -6.33, 36.72], [-1.93, -5.57, 34.58], [-8.58, -6.36, 32.47], [-3.25, -3.22, 43.06], [-1.93, -4.0, 40.99], [-3.26, -3.23, 38.84], [-1.93, -4.01, 36.71], [-3.27, -3.23, 34.57], [-1.96, -4.03, 32.53]], "relaxed_positions_A": [[-6.99, -9.42, 7.34], [-5.0, -11.11, 8.22], [-5.0, -6.36, 8.16], [-6.99, -1.55, 9.34], [-6.99, -7.59, 9.4], [-4.99, -3.76, 10.32], [-4.99, -10.14, 10.59], [-6.99, -5.22, 11.42], [-6.99, -0.42, 11.67], [-4.99, -2.25, 12.49], [-6.99, -8.07, 13.45], [-4.99, -6.26, 14.23], [-4.99, -11.0, 14.44], [-6.99, -4.33, 15.33], [-6.99, -9.64, 15.61], [-4.99, -2.0, 16.33], [-4.99, -7.3, 16.61], [-6.99, -0.63, 17.5], [-6.99, -5.38, 17.71], [-4.99, -3.57, 18.49], [-6.99, -9.39, 19.44], [-4.99, -11.2, 20.22], [-4.99, -6.45, 20.44], [-6.99, -1.49, 21.32], [-6.99, -7.81, 21.61], [-4.99, -3.82, 22.32], [-4.99, -10.15, 22.6], [-6.99, -5.18, 23.49], [-6.99, -0.44, 23.71], [-4.99, -2.25, 24.49], [-7.08, -7.87, 25.46], [-5.11, -5.36, 26.59], [-5.16, -11.09, 26.37], [-7.05, -4.26, 27.91], [-7.15, -9.69, 27.33], [-3.31, -0.3, 30.15], [-5.05, -7.3, 28.38], [-9.88, -9.96, 30.58], [-7.08, -5.76, 30.26], [-4.83, -2.6, 30.5], [-10.98, -9.42, 7.34], [-8.99, -11.11, 8.22], [-8.99, -6.36, 8.16], [-2.99, -1.55, 9.34], [-3.0, -7.59, 9.4], [-8.99, -3.76, 10.32], [-8.98, -10.14, 10.59], [-3.0, -5.22, 11.42], [-3.0, -0.42, 11.67], [-1.0, -2.25, 12.49], [-2.99, -8.07, 13.45], [-8.98, -6.26, 14.23], [-8.98, -11.0, 14.44], [-2.99, -4.33, 15.33], [-10.98, -9.64, 15.61], [-1.0, -2.0, 16.33], [-8.98, -7.3, 16.61], [-2.99, -0.63, 17.5], [-2.99, -5.38, 17.71], [-8.98, -3.57, 18.49], [-10.98, -9.39, 19.44], [-8.98, -11.2, 20.22], [-8.98, -6.45, 20.44], [-2.99, -1.49, 21.32], [-2.99, -7.81, 21.61], [-8.98, -3.82, 22.32], [-8.98, -10.15, 22.6], [-2.99, -5.18, 23.49], [-2.99, -0.44, 23.71], [-1.0, -2.25, 24.49], [-3.05, -7.97, 25.31], [-9.14, -6.31, 26.2], [-9.13, -11.24, 26.59], [-3.06, -4.29, 27.98], [-11.11, -9.58, 27.33], [-0.22, -0.37, 30.21], [-9.14, -7.5, 28.56], [-5.88, -9.16, 30.56], [-3.12, -6.15, 29.83], [-8.78, -3.27, 30.55], [-7.24, -0.87, 43.08], [-5.91, -1.65, 41.01], [-7.24, -0.87, 38.86], [-5.91, -1.66, 36.71], [-7.25, -0.86, 34.57], [-5.92, -1.68, 32.49], [-4.58, -10.17, 43.08], [-11.24, -10.96, 41.01], [-4.58, -10.18, 38.86], [-11.23, -10.97, 36.69], [-4.57, -10.19, 34.54], [-11.22, -10.97, 32.44], [-5.91, -7.85, 43.08], [-4.58, -8.63, 41.01], [-5.91, -7.85, 38.86], [-4.58, -8.65, 36.71], [-5.91, -7.86, 34.58], [-4.58, -8.61, 32.53], [-7.24, -5.52, 43.08], [-5.91, -6.3, 41.01], [-7.24, -5.52, 38.86], [-5.92, -6.31, 36.7], [-7.24, -5.53, 34.55], [-5.87, -6.3, 32.52], [-8.57, -3.19, 43.08], [-7.24, -3.98, 41.01], [-8.57, -3.2, 38.86], [-7.24, -3.99, 36.69], [-8.58, -3.22, 34.59], [-7.25, -3.98, 32.42], [-4.58, -0.87, 43.08], [-3.25, -1.65, 41.01], [-4.58, -0.87, 38.86], [-3.26, -1.66, 36.69], [-4.58, -0.86, 34.52], [-3.29, -1.68, 32.48], [-9.9, -10.17, 43.08], [-8.57, -10.96, 41.01], [-9.9, -10.18, 38.86], [-8.57, -10.98, 36.68], [-9.89, -10.16, 34.58], [-8.53, -10.98, 32.36], [-3.25, -7.85, 43.08], [-9.9, -8.63, 41.01], [-3.25, -7.85, 38.86], [-9.9, -8.65, 36.71], [-3.24, -7.84, 34.6], [-9.89, -8.57, 32.52], [-4.58, -5.52, 43.08], [-3.25, -6.3, 41.01], [-4.58, -5.52, 38.86], [-3.25, -6.31, 36.7], [-4.57, -5.54, 34.6], [-3.24, -6.32, 32.46], [-5.91, -3.19, 43.08], [-4.58, -3.98, 41.01], [-5.91, -3.2, 38.86], [-4.59, -3.99, 36.7], [-5.93, -3.21, 34.55], [-4.57, -3.98, 32.53], [-1.92, -0.87, 43.08], [-0.59, -1.65, 41.01], [-1.92, -0.87, 38.86], [-0.59, -1.66, 36.69], [-1.92, -0.88, 34.56], [-0.59, -1.68, 32.48], [-7.24, -10.17, 43.08], [-5.91, -10.96, 41.01], [-7.24, -10.18, 38.86], [-5.91, -10.97, 36.67], [-7.24, -10.2, 34.52], [-5.87, -10.95, 32.36], [-8.57, -7.85, 43.08], [-7.24, -8.63, 41.01], [-8.57, -7.85, 38.86], [-7.24, -8.65, 36.71], [-8.57, -7.85, 34.6], [-7.22, -8.61, 32.52], [-1.92, -5.52, 43.08], [-8.57, -6.3, 41.01], [-1.92, -5.52, 38.86], [-8.57, -6.31, 36.71], [-1.91, -5.54, 34.58], [-8.57, -6.33, 32.49], [-3.25, -3.19, 43.08], [-1.92, -3.98, 41.01], [-3.25, -3.2, 38.86], [-1.92, -3.99, 36.71], [-3.26, -3.21, 34.59], [-1.94, -4.02, 32.54]], "largest_force_eV_per_A": 0.046}, "notes_on_the_results": {"warnings": ["The joined cell has rearranged, moving an atom of Se in Sb₂Se₃ by 3.5 Å, and another search could end elsewhere.", "The crystals have begun to react or mix, and the values include that. These atoms have lost at least half of their shortest bonds to their own crystal, and are bonded to the other: 1 Se of Sb₂Se₃ (from Sb to Ru)."]}, "run_times": ["structure search with the learned potential PET-MAD and D3 (170 atoms): 342 s on 16 vCPUs (Intel Xeon).", "r²SCAN+rVV10 potentials and edges of a bulk crystal in our DFT code (20 atoms): 27 s on 16 vCPUs (AMD EPYC).", "HSE06 band edges of a bulk crystal in our DFT code (20 atoms): 43 s on 16 vCPUs (AMD EPYC).", "r²SCAN+rVV10 relaxation of a slab in our DFT code, 3 runs (80 to 170 atoms): 91 to 741 s each on 16 vCPUs (AMD EPYC, Intel Xeon).", "r²SCAN+rVV10 single point of a slab in our DFT code (170 atoms): 452 s on 60 vCPUs (Intel Xeon).", "r²SCAN+rVV10 single point of a slab in our DFT code, 2 runs (80 to 90 atoms): 119 to 127 s each on 16 vCPUs (AMD EPYC)."]}